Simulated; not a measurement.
{"property": "ideal tensile strength", "host": "VAl3", "host_structure": "D0₂₂", "load": "tension along [1 0 0]", "series": ["Ideal strengths of D0₂₂ VAl3", "The ideal strength of D0₂₂ crystals in tension along [1 0 0]"], "definition": "The crystal is stretched along [1 0 0], which is z, with its atoms and the other five stresses relaxed. The x axis is along [0 1 0]. The ideal strength is the first peak of the true stress against the engineering strain, along a path that keeps the cell's periodicity and the symmetry that the load leaves. It is an upper bound for a crystal with no defects, and real ones usually fail far below it.", "method": "r²SCAN, PBEsol and RPBE each relaxed the crystal and followed its own path, in VASP 6.6.1 (a patched build), in a cell of 4 atoms with 3,087 k-points and Methfessel–Paxton smearing of 0.2 eV. All values are from plane waves to 600 eV and the PAW datasets V_sv_GW and Al. Stresses were corrected for the basis's Pulay stress. An optimiser of ours relaxed whatever the load's symmetry leaves free, until what was left should change the stress by about 1% or 0.02 GPa, though a point, even the peak, can be some 6% high where the crystal is about to give way. The highest point was then nudged, within that symmetry, and relaxed again more tightly. A fall of under 2% or 0.12 GPa isn't counted as a peak. The peak is the highest calculated point, so its strain can be off by half a step, and its stress can be about 2% low. The runs had no spin. r²SCAN's path was tested near its highest stress, and further back if it was unstable there. The test took the phonons by finite displacements (Phonopy), at the 8 wavevectors of a supercell of 32 atoms with 128 k-points, and long waves in every direction from the elastic constants under that stress. It misses instabilities at other wavevectors, and any that has healed by that strain. Wavevectors are in the conventional cell's reciprocal vectors. There is no spin–orbit coupling, zero-point motion or temperature.", "known_errors": "On the cases calculated so far, the main method missed its check against published measurements, most of them taken from abstracts or at second hand: the limit in tension should be at least the strength of the best whiskers, nanowires and sheets, and was 2.4 times that at the median of 31 axes. But it was over 10% below in 5, mostly fcc metals along [1 1 0], whose measurements are themselves doubtful. Over all, the order was right in 84% of the pairs whose measurements differ by over 30%. In a sample of cases, a finer k-mesh with less smearing moved most peaks by under 1%, but several metals' by up to 7%. Where a curve pauses, the mesh can also decide whether that pause counts as the first peak, and so change the value severalfold. Single points in a second code, our DFT code, on the same structures gave most peak stresses within 2%, and all over 1 GPa within 6%. A metal's first slope is less certain than its peak. ", "doubts": ["Some of these results are doubtful; see the notes after them."], "peak_stress_GPa": {"r2SCAN": 22.0, "PBEsol": 18.4, "RPBE": 17.8}, "agreement": "The methods span 4.2 GPa, or 22% of their mean size.", "strain_at_the_peak_percent": {"r2SCAN": 15.0, "PBEsol": 13.8, "RPBE": 13.8}, "how_the_path_ends": {"r2SCAN, PBEsol and RPBE": "The stress passes through a smooth peak."}, "earlier_instability": "In r²SCAN the path becomes unstable at about 13.6% strain and 21.4 GPa, which is 98% of its highest stress, by a soft phonon at q = (0.5, 0.5, 0). Beyond that the crystal would leave this path. It may fail there, or turn into a less symmetric form that carries more, which wasn't followed.", "peak_stress_over_modulus_under_this_load_r2SCAN": 0.108, "unstrained_crystal": {"space_group": "I4/mmm (139)", "conventional_cell_to_which_the_indices_refer": {"r2SCAN": {"a_ang": 3.742, "c_ang": 8.234}, "PBEsol": {"a_ang": 3.74, "c_ang": 8.25}, "RPBE": {"a_ang": 3.794, "c_ang": 8.362}}, "modulus_under_this_load_from_the_elastic_constants_r2SCAN_GPa": 203, "the_same_from_a_parabola_through_the_path's_first_three_points_r2SCAN_GPa": 204, "structure_r2SCAN": {"cell_ang": [[1.871, 4.117, -1.871], [-1.871, 4.117, 1.871], [1.871, -4.117, 1.871]], "atoms_ang": ["V 0.000 0.000 0.000", "Al 0.000 4.117 0.000", "Al 1.871 2.059 0.000", "Al 0.000 2.059 1.871"]}}, "path_r2SCAN": {"columns": ["strain_percent", "stress_GPa", "energy_meV_per_atom", "volume_change_percent", "strain_along_x_percent", "strain_along_y_percent", "the_V–Al_bond_that_stretches_most_ang"], "rows": ["0.0 | -0.01 | 0.0 | 0.0 | 0.0 | 0.0 | 2.782", "1.0 | 2.02 | 0.9 | 0.5 | -0.4 | -0.1 | 2.797", "2.5 | 5.02 | 5.6 | 1.3 | -0.9 | -0.2 | 2.82", "5.0 | 9.8 | 22.1 | 2.7 | -1.8 | -0.3 | 2.86", "7.5 | 14.2 | 48.4 | 4.3 | -2.7 | -0.3 | 2.902", "10.0 | 17.9 | 83.4 | 5.7 | -3.7 | -0.2 | 2.946", "12.5 | 20.6 | 124.8 | 6.9 | -5.2 | 0.2 | 2.995", "13.8 | 21.6 | 147.3 | 7.4 | -6.1 | 0.6 | 3.022", "15.0 | 22.0 | 170.5 | 7.9 | -7.2 | 1.0 | 3.05", "15.6 | 21.8 | 181.8 | 8.0 | -7.7 | 1.3 | 3.065", "16.2 | 19.1 | 192.4 | 7.2 | -9.8 | 2.2 | 3.089", "17.5 | -0.05 | 188.7 | 1.4 | -19.5 | 7.2 | 3.171"]}, "tests_of_stability_r2SCAN": {"columns": ["strain_percent", "lowest_phonon", "stiffness_of_the_softest_long_wave_GPa"], "rows": ["10.0 | 3.63 THz at q = (0, 0, 1) | 44.7", "12.5 | 2.11 THz at q = (0.5, 0.5, 0) | 30.1", "13.8 | 0.86i THz at q = (0.5, 0.5, 0) | 20.7"]}, "path_PBEsol_strain_percent_and_stress_GPa": "0.0 0.0; 1.0 1.91; 2.5 4.73; 5.0 9.23; 7.5 13.3; 10.0 16.5; 12.5 18.3; 13.8 18.4; 14.4 18.2; 15.0 16.6", "path_RPBE_strain_percent_and_stress_GPa": "0.0 0.0; 1.0 1.8; 2.5 4.45; 5.0 8.66; 7.5 12.5; 10.0 15.6; 12.5 17.6; 13.8 17.8; 14.4 17.7; 15.0 16.5", "at_the_highest_stress_r2SCAN": {"space_group": "Immm (71)", "stresses_xx_yy_zz_yz_xz_xy_GPa_tension_positive": [0.01, 0.0, 22.0, 0.0, 0.0, 0.0], "bonds_in_the_cell_with_their_lengths_unstrained_and_here_ang": ["4 V–Al: 2.78 to 3.05", "4 Al–Al: 2.78 to 2.94", "4 V–Al: 2.65 to 2.77", "4 Al–Al: 2.65 to 2.77", "4 Al–Al: 2.78 to 2.77", "4 V–Al: 2.78 to 2.65"], "structure": {"cell_ang": [[1.737, 4.16, -2.152], [-1.737, 4.16, 2.152], [1.737, -4.16, 2.152]], "atoms_ang": ["V 0.000 0.000 0.000", "Al 0.000 4.160 0.000", "Al 1.737 1.998 0.000", "Al 0.000 2.162 2.152"]}}, "notes_on_the_results": {"doubts": ["At the highest stress, r²SCAN has a state with moments of up to 1.22 μB that is 15.8 meV an atom lower. On the same structure its stress is about 12.4 GPa, against 22.0 without spin."]}, "run_times": ["r²SCAN relaxation of the crystal, in VASP (4 atoms): 1,114 s on 16 vCPUs (AMD EPYC).", "r²SCAN relaxations along the path, in VASP, 3 runs (4 atoms): 404 to 1,272 s each on 16 vCPUs (AMD EPYC).", "r²SCAN single point at the peak, and a trial of moments, in VASP (4 atoms): 468 s on 16 vCPUs (AMD EPYC).", "r²SCAN phonons and stiffness of the unstrained crystal, in VASP (32 atoms): 4,543 s on 32 vCPUs (AMD EPYC).", "r²SCAN phonons and stiffness of the strained crystal, in VASP, 3 runs (32 atoms): 5,414 to 7,571 s each on 32 vCPUs (AMD EPYC).", "PBEsol relaxation of the crystal, in VASP (4 atoms): 89 s on 16 vCPUs (AMD EPYC).", "PBEsol relaxations along the path, in VASP (4 atoms): 718 s on 16 vCPUs (AMD EPYC).", "RPBE relaxation of the crystal, in VASP (4 atoms): 99 s on 16 vCPUs (AMD EPYC).", "RPBE relaxations along the path, in VASP (4 atoms): 596 s on 16 vCPUs (AMD EPYC)."]}